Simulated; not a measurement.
{"formula": "Y2Cu7In3", "space_group": "P2/m", "property": "orbital make-up of the electronic states", "method": {"name": "r²SCAN, with Löwdin's projections of the states", "program": "our DFT code", "known_error": "In our tests on 61 crystals, our DFT code and VASP agreed within 0.05 eV on a centre and 1 point on a share nine times in ten, but another choice of orbitals often changes a share by 10 to 60% of itself, and typically moves a centre by 0.1 eV, or by 0.3 for an early metal's d and 0.7 for a metal's p."}, "notes": ["Our DFT code projects the states on free atoms' orbitals, made orthogonal by Löwdin's method, and our own script averages over energy, so counts and shares are approximate.", "A shell's centre is the mean energy of the middle 80% of its filled states, over all its element's atoms, and its marks are the means around their 10% and 90% points. Its count includes its share of the bonds, so a formally empty shell has one too.", "Energies are from the Fermi level, and states are counted down to −12 eV, or −17 for Y 4d, In 5s and In 5p. A shell may have gaps between its marks, so its centre is a mean and needn't be a level. Weight in a distant band can pull a mark far out, and the centre too.", "Densities of states are of both spins, and are converged to about 5%, except beside narrow peaks and in dips. Those at the Fermi level are averaged over about 0.1 eV, so beside a steep edge they take in its tail.", "The rest of the states lies in shells that aren't named, such as most elements' outer s, or in no orbital, as between the atoms. Most metals' empty p shells aren't projected on, so their neighbours' counts and shares take in part of that weight.", "The d shell of Y is wide enough to take in part of the neighbours' states, so its weight in the filled states and at the Fermi level can be too high.", "These states are calculated without spin–orbit coupling, which would split In 5p."], "values": {"filled_shells": {"Y 4d": {"electrons_per_atom": 2.1, "centre_eV": -2.17, "lower_mark_eV": -5.9, "upper_mark_eV": -0.2}, "Cu 3d": {"electrons_per_atom": 9.7, "centre_eV": -3.11, "lower_mark_eV": -4.1, "upper_mark_eV": -2.1}, "In 5s": {"electrons_per_atom": 1.2, "centre_eV": -6.29, "lower_mark_eV": -8.8, "upper_mark_eV": -1.7}, "In 5p": {"electrons_per_atom": 2.7, "centre_eV": -3.06, "lower_mark_eV": -6.6, "upper_mark_eV": -0.5}}, "states_at_the_fermi_level_per_eV_per_atom": 0.43, "mean_states_per_eV_per_atom_in_ranges_from_the_fermi_level": {"−1.5 to 0 eV": 0.5, "−0.3 to 0 eV": 0.47, "0 to 0.3 eV": 0.43, "0 to 1.5 eV": 0.34}, "shares_at_the_fermi_level_percent": {"Y 4d": 34, "In 5p": 27, "Cu 3d": 15, "In 5s": 2, "the rest": 21}, "states_at_the_fermi_level_per_eV_per_atom_of_its_element": {"Y 4d": 0.89, "Cu 3d": 0.11, "In 5s": 0.04, "In 5p": 0.46}}, "structure": {"cell": {"a": 5.175, "b": 4.228, "c": 9.449, "beta": 92.47}, "sites": [["Y", "2m", 0.2634, 0, 0.2437], ["Cu", "1b", 0, 0.5, 0], ["Cu", "1e", 0.5, 0.5, 0], ["Cu", "1f", 0, 0.5, 0.5], ["Cu", "2m", 0.2146, 0, 0.5752], ["Cu", "2m", 0.249, 0, 0.9387], ["In", "1h", 0.5, 0.5, 0.5], ["In", "2n", 0.2231, 0.5, 0.76]], "relaxed_in": "r²SCAN", "starting_structure": "a guess, made by putting other elements into a structure that a learned potential had relaxed, and scaling its cell"}, "ground_state": {"method": "r²SCAN", "program": "our DFT code", "energy_above_hull_meV_per_atom": 68, "magnetic_order": "none"}, "notes_on_the_results": {"notes": ["Within 1.5 eV of the Fermi level the density of states, per eV and atom and averaged over about 0.1 eV, is highest (0.56) at −0.70 eV. Within 1.5 eV of the Fermi level it is lowest (0.24) at +1.40 eV."]}, "run_times": {"this_property": ["Our DFT code, r²SCAN single point with density of states (12 atoms, 252 k-points, 1,456-point k-mesh for the density of states): 43 s on 16 vCPUs (AMD EPYC)."]}}